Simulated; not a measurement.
{"reaction": "MoOCl3 + SiH4 → MoH(SiH3O)Cl3", "what": "Addition in the gas: the Si–H bond of SiH4 adds across Mo=O, with H going to Mo.", "about": "One reaction of two uncharged molecules in the gas. The first is a precursor for atomic layer or chemical vapour deposition, a fragment of one or the product of its earlier exchanges, and the other a co-reactant, etchant, by-product or radical that it may meet. Such reactions run where doses overlap, and are only analogues of those on a surface. The reaction was listed by rule, so the same pair may react faster in another way, and its molecules may never have been made. Each is taken as a monomer, though some, such as BH3 and many of Al's, dimerise. Formulas show which atoms are joined, and no multiple bonds.", "method": {"program": "PySCF 2.15.1, in Gaussian basis sets with density fitting. Elements beyond Kr have scalar-relativistic core potentials, and lighter ones no relativity.", "search": "The learned potential OrbMol-v2 searched each molecule's shapes, conformers and spins. It sought the path from random guesses with the bonds half made, and by drawing the free molecules together, and followed each saddle down on both sides. Isomers of one complex are taken to interconvert freely.", "structures": "The lowest few forms of each molecule and the lowest path's saddles were relaxed in ωB97X-D3(BJ), in def2-TZVP with def2-SVP on C and H. So were that path's intermediates, and the reactants' complex and the deepest one where the potential binds them by over 34 kJ/mol, in one whole spin. That functional also gave the harmonic vibrations (by finite differences), the dipoles, the Mayer bond orders and the Hirshfeld charges, whose free atoms are spherical, spin-restricted Hartree–Fock ones.", "energies": "Single points on those structures in def2-TZVPD, with no counterpoise correction. ωB97M-V is the main method, and each molecule has the spin that is lowest in it. Open shells are unrestricted, and so is a singlet saddle, pair's complex or molecule with a partly filled d shell, where ωB97X-D3(BJ) finds that lower. Those states were tested for stability only in that functional, from which the others start. The d⁰ molecules of Cr, Ru and Os were tested too, unless a doubt says otherwise, but are taken as open shells only where all four functionals prefer that by 8 kJ/mol or more, since exact exchange favours it. Other singlet molecules are restricted and untested. r²SCAN has no exact exchange, and usually puts barriers too low. Spin–orbit coupling is left out, but for the levels of free O, OH and halogen atoms, which are from separate first-order PBE0 runs in our DFT code.", "CCSD(T)": "On restricted Hartree–Fock orbitals with a frozen core, in def2-TZVPP, plus MP2's change on going to def2-QZVPP. It isn't extrapolated to a complete basis. Transition metals' outer s and p shells, and the d shells of Ga to Br and In to I, are correlated in these valence bases with no counterpoise correction, which overbinds their saddles and complexes (by up to 26 kJ/mol, or 39%, in a few tests in MP2).", "thermal_terms": "Ideal gases at 1 bar, of rigid rotors with unscaled harmonic vibrations, each in one conformer. The entropy of modes under about 100 cm⁻¹ is damped by Grimme's formula. All the methods share these terms.", "rates": "Transition-state theory from the free reactants over each saddle, with Eckart's tunnelling. That is in series with their meeting, as hard spheres 5 Å across, and with the products' parting, by detailed balance with such a meeting (or for a single product, with its falling apart at kT/h). They're forward rates, in the limit of high pressure, with any complex in a steady state. An error of 10 kJ/mol changes one eightfold at 300 °C. The shared entropies' error can be tenfold too, and isn't in the spread."}, "known_errors": ["Against measurements on small molecules, ωB97M-V missed three of our five marks. Its reaction enthalpies are off by 7 kJ/mol on average (8%) in 27 cases with no transition metal, which passed, and by 20 (24%) in 14 with one, which missed. Its 16 rates of abstraction are off threefold on average, which passed. Its 12 other rates are off twentyfold, and their changes between like cases by 106%, which missed. The worst are its only two of transition metals: Ti(NMe2)4 with NH3 is ten million times too slow, for no known reason, and Fe(CO)4 with H2, which changes spin, 20,000 times too fast. Its 20 activation energies are off by 7 kJ/mol (42%), which missed. In that order CCSD(T), which lacks that Ti case, is off by 6%, 16%, elevenfold, eightfold and 21%. Four more cases have no calculated rate. Nearly all the rates are of silanes and germanes, and none is of Mo, W, Ru, Rh or Ir, nor of an exchange between centres, a silylation, an addition to an oxo or a transfer of O.", "In 47 random cases with a rate, most of them small, a separate search from other random starts gave one over ten times higher in 1 (2%), by 300,000 times, and over ten times lower in 2.", "DFT refines only the potential's lowest saddle for a stage, unless that fails. "], "molecules": {"MoOCl3": {"spin": "doublet", "charges_e": ["Mo +0.76"], "dipole_D": 0.93, "symmetry_number": 1}, "SiH4": {"spin": "singlet", "reacting_bonds": ["Si–H 1.48 Å, order 0.96"], "charges_e": ["Si +0.29"], "dipole_D": 0.0, "symmetry_number": 12}, "MoH(SiH3O)Cl3": {"spin": "doublet", "reacting_bonds": ["Mo–H 1.65 Å, order 0.93", "Si–O 1.69 Å, order 0.90"], "charges_e": ["Mo +0.69", "Si +0.45"], "dipole_D": 3.99, "symmetry_number": 1}}, "the_parted_bond_in_the_product": "Si–H 4.57 Å, order 0.00", "reaction_enthalpy_at_298_K_kJ_mol": {"ωB97M-V": -34.7, "PW6B95-D3(BJ)": -31.6, "PBE0-D3(BJ)": -33.1, "r²SCAN-D4": -25.6, "CCSD(T)": -18.9, "range": "15.8 kJ/mol, 55% of their mean size", "signs": "agree"}, "of_which_zero_point_kJ_mol": 9.5, "reaction_entropy_at_298_K_J_mol_K": -130.7, "ωB97M-V_reaction_free_energy_at_1_bar_kJ_mol": {"100 °C": 14.7, "200 °C": 28.7, "300 °C": 42.6, "400 °C": 56.5}, "paths": [{"whole_spin": "doublet", "tries": 192, "path": "The lowest found. A lower one may exist.", "stages": [{"saddle_between": "the reactants' complex and the product, by descents in DFT", "imaginary_mode_cm-1": "416i", "enthalpy_over_the_free_reactants_at_298_K_kJ_mol": {"ωB97M-V": 69.9, "PW6B95-D3(BJ)": 62.2, "PBE0-D3(BJ)": 58.1, "r²SCAN-D4": 61.0, "CCSD(T)": 74.6, "range": "16.5 kJ/mol, 25% of their mean size", "signs": "agree"}, "of_which_zero_point_kJ_mol": 7.5, "entropy_at_298_K_J_mol_K": -154.0, "parting": ["Si–H 1.79 Å, order 0.37"], "forming": ["Mo–H 1.78 Å, order 0.54", "Si–O 1.97 Å, order 0.55"], "other_bonds_between_the_two": ["Mo–Si 2.80 Å, order 0.25"], "charge_on_the_first_reactants_atoms_e": -0.09, "spin_on_them": 1.0, "structure_Å": "Mo 0.00 0.00 0.00; Cl -2.20 -0.27 -0.38; Cl 0.96 1.94 0.62; Cl 0.45 0.38 -2.21; O 0.78 -1.43 0.53; Si 0.13 -1.44 2.40; H 0.47 -2.88 2.35; H -0.55 0.06 1.69; H 1.15 -0.67 3.13; H -1.21 -1.42 3.04"}]}], "rates": {"°C": [100, 200, 300, 400], "log10_rate_constant_cm3_per_molecule_and_s": {"ωB97M-V": [-24.2, -22.0, -20.5, -19.5], "PW6B95-D3(BJ)": [-23.2, -21.2, -19.8, -18.9], "PBE0-D3(BJ)": [-22.6, -20.7, -19.5, -18.6], "r²SCAN-D4": [-23.0, -21.0, -19.7, -18.8], "CCSD(T)": [-24.9, -22.5, -21.0, -19.8], "range": [2.3, 1.8, 1.5, 1.2]}, "ωB97M-V_log10_chance_per_collision": [-14.8, -12.7, -11.3, -10.2], "ωB97M-V_limited_at_300_°C_by": "a saddle", "ωB97M-V_tunnelling_factor_at_the_highest_saddle": [1.1, 1.1, 1.0, 1.0]}, "doubts": ["A single product has to lose its energy in collisions, so at a reactor's low pressure the rate can be far lower, or the product may fall apart in another way."], "run_times": ["search over shapes, conformers and spins, with the learned potential OrbMol-v2, 3 runs (5 to 10 atoms): 13 to 28 s each on 4 vCPUs (AMD EPYC, Intel Xeon).", "ωB97X-D3(BJ) relaxations and vibrations, and single points in four functionals, in PySCF (5 atoms): 859 s on 16 vCPUs (AMD EPYC).", "ωB97X-D3(BJ) relaxations and vibrations, and single points in four functionals, in PySCF (5 atoms): 24 s on 4 vCPUs (AMD EPYC).", "ωB97X-D3(BJ) relaxations and vibrations, and single points in four functionals, in PySCF (10 atoms): 2,200 s on 8 vCPUs (AMD EPYC).", "search for a reaction's path, with the learned potential OrbMol-v2, 2 runs (10 atoms): 233 to 334 s each on 16 vCPUs (AMD EPYC).", "ωB97X-D3(BJ) saddle search and vibrations, and single points in four functionals, in PySCF (10 atoms): 2,599 s on 8 vCPUs (AMD EPYC).", "CCSD(T) in a triple-zeta basis, and MP2 in that and a quadruple-zeta one, in PySCF, 2 runs (10 atoms): 4,681 to 7,531 s each on 32 vCPUs (AMD EPYC).", "CCSD(T) in a triple-zeta basis, and MP2 in that and a quadruple-zeta one, in PySCF (5 atoms): 1,049 s on 16 vCPUs (AMD EPYC).", "CCSD(T) in a triple-zeta basis, and MP2 in that and a quadruple-zeta one, in PySCF (5 atoms): 38 s on 4 vCPUs (AMD EPYC)."]}